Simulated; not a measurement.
{"material": "I-42d CuGaSe₂(101) on Cmc2₁ SrBi₂Ta₂O₉(110)", "family": "junctions of semiconductors and insulators", "design": {"substrate": "SrBi2Ta2O9", "film": "CuGaSe2", "fit": 1}, "method": "One abrupt interface between two stoichiometric slabs in vacuum, at 0 K, with the film strained to the substrate. Indices are on the axes of each space group's standard setting. Each crystal was relaxed beforehand in r²SCAN+rVV10 in VASP. The learned potential PET-MAD ranked its faces and endings, and with D3 chose the arrangement, and but for magnetic metals and some other magnets set the film's thinning and inner displacements and each slab's far face, which DFT holds as they are. r²SCAN+rVV10 in our DFT code (PAW, 480 eV, dipole correction) relaxed up to 6 Å on each side of the interface, and the same atoms of each slab alone, for up to three pairs of endings. The values are those of the pair with the highest work of separation less the cost of its two cuts, which is the potential's less what the bare slabs gain in DFT. Band edges are those of the unstrained bulk crystals in HSE06, plus any spin–orbit shift from r²SCAN in VASP, lined up by the atoms' potentials in each slab's middle, and followed to the interface along any field there.", "check_against_measurements": {"summary": "The valence offsets were compared with published measurements on 103 pairs, whatever face was measured, and the conduction offsets on 40, many of them derived from measured gaps. They were 0.91 and 0.93 eV off (root mean square). Half of the valence offsets were within 0.38 eV, but 19 missed by over 1 eV, and the worst by 3.9 eV. Sorted afterwards, those with a face that is said to be made neutral by a partly filled plane, or with a warning of a field, did no better than predicting no change, and those with a gap of over 6 eV were about 1.2 eV off. The work and the dipole are unchecked. About a fifth of the library was added after this comparison: most of its magnets, ordered alloys and semimetals, every crystal of over 24 atoms, and those with Pr, Nd or a noble gas.", "properties": {"valence offset": {"bar": "missed, with a mean error in a change of 0.92 eV, against a bar of 0.35 and 1.76 for predicting no change", "least_change_taken_as_resolved": "0.95 eV"}, "conduction offset": {"bar": "missed, with a mean error in a change of 0.70 eV, against a bar of 0.35 and 1.42 for predicting no change", "least_change_taken_as_resolved": "0.95 eV"}}}, "known_limit": "Our DFT code often warns that a k-mesh, which is shifted off Γ, lacks the crystal's symmetry. For 107 bulk crystals with that warning, the HSE06 gaps were within 0.1 eV of VASP's. Its effect on the slabs is untested.", "warnings": ["Only those faces of SrBi₂Ta₂O₉ that have small cells were tried, so it may have one of lower energy.", "Nothing tests how far the two crystals would react in time, or whether this interface could be grown. Other faces, endings or oxygen contents can give very different values."], "caution": "Some of these results are doubtful; see the notes after them.", "substrate": {"formula": "SrBi2Ta2O9", "space_group": "Cmc2_1", "lattice_lengths_A": [24.755, 5.533, 5.518], "face": "(110)", "cells_in_the_ending": 1, "outer_planes_before_relaxing": "O, BiO at 1.0 Å, TaO₂ at 1.5 Å, SrO₂ at 1.9 Å (the cut goes through a plane of BiO₃, and leaves it partly filled, with O)", "on_the_relaxed_bare_face": "each element's outermost atom lies at a depth of 0.0 Å for O, 0.8 Å for Bi, 1.1 Å for Ta and 1.3 Å for Sr", "hse06_gap_eV": 3.74, "r2scan_rvv10_gap_without_spin_orbit_coupling_eV": 2.9, "spin_orbit_coupling_included": true, "bare_ionisation_energy_eV": 7.33, "bare_electron_affinity_eV": 3.59}, "film": {"formula": "CuGaSe2", "space_group": "I-42d", "lattice_lengths_A": [5.594, 5.594, 11.04], "face": "(101)", "cells_in_the_ending": 1, "outer_planes_before_relaxing": "Se, Ga at 0.6 Å, Se at 1.3 Å, Ga at 1.9 Å", "on_the_relaxed_bare_face": "each element's outermost atom lies at a depth of 0.0 Å for Se, 1.2 Å for Ga and 3.0 Å for Cu", "note": "The lattice lengths are the unstrained crystal's, and the bare levels the strained film's.", "hse06_gap_eV": 1.36, "r2scan_rvv10_gap_without_spin_orbit_coupling_eV": 0.59, "spin_orbit_coupling_included": true, "bare_ionisation_energy_eV": 5.65, "bare_electron_affinity_eV": 4.28}, "fit": "2 cells of CuGaSe₂(101) on 1 of SrBi₂Ta₂O₉(110), with [010] along [001], in 70.0 Å² and 192 atoms; the film is strained by +2.5% and −1.4% in the plane and −0.1% along its normal", "values": {"valence_offset_eV": 2.16, "conduction_offset_eV": -0.22, "work_of_separation_J_per_m2": 0.72, "shortest_distance_across_A": 1.85, "interface_dipole_eV": 0.47, "alignment": "straddling (type I), with the lower conduction edge in CuGaSe₂ and the higher valence edge in CuGaSe₂"}, "standard_errors": {"work_of_separation_J_per_m2": 0.01, "valence_offset_eV": 0.14, "conduction_offset_eV": 0.14, "interface_dipole_eV": 0.32, "shortest_distance_across_A": 0.04}, "definitions": {"valence_offset_eV": "The film's valence edge less the substrate's.", "conduction_offset_eV": "The film's conduction edge less the substrate's.", "work_of_separation_J_per_m2": "The energy to part the interface into two relaxed slabs, with the film still strained.", "shortest_distance_across_A": "The shortest distance between an atom of the substrate and one of the film.", "interface_dipole_eV": "How far joining raises the film's levels against the substrate's, from where a common vacuum level puts them.", "standard_errors": "Rough allowances for tied endings, a field in a slab, charge in r²SCAN's bands or a semimetal's gap on the k-mesh. They aren't statistical, and leave out the method's own error."}, "search": ["the learned potential PET-MAD, with D3's dispersion, relaxed 120 placings of 6 pairs of endings, and has a work of separation of 0.69 J/m² for this one", "SrBi₂Ta₂O₉ ends, before relaxing and in one cell of its face, in O, BiO at 1.0 Å, TaO₂ at 1.5 Å, SrO₂ at 1.9 Å (the cut goes through a plane of BiO₃, and leaves it partly filled, with O)", "CuGaSe₂ ends, before relaxing and in one cell of its face, in Se, Ga at 0.6 Å, Se at 1.3 Å, Ga at 1.9 Å"], "other_endings": ["in the same DFT with SrBi₂Ta₂O₉ ending in BiO, O at 0.4 Å, O at 0.7 Å, Ta at 1.2 Å (the cut goes through a plane of BiO₃, and leaves it partly filled, with BiO) and CuGaSe₂ ending in Cu, Se at 0.6 Å, Cu at 1.2 Å, Se at 1.9 Å, which ranks 0.00 J/m² behind: valence offset +2.43 eV, conduction offset +0.06 eV, dipole +1.11 eV and work of separation 0.70 J/m², with a bare ionisation energy of 6.86 eV for SrBi₂Ta₂O₉, a bare ionisation energy of 5.53 eV for CuGaSe₂ and Cu–O nearest across (its joined cell's furthest atom, of O, moved 1.09 Å; less sure, for a rearranged bare slab)", "in the same DFT with SrBi₂Ta₂O₉ ending in BiO, O at 0.4 Å, O at 0.7 Å, Ta at 1.2 Å (the cut goes through a plane of BiO₃, and leaves it partly filled, with BiO), which ranks 0.00 J/m² behind: valence offset +1.90 eV, conduction offset −0.47 eV, dipole +0.69 eV and work of separation 0.71 J/m², with a bare ionisation energy of 6.86 eV for SrBi₂Ta₂O₉ and Ga–O nearest across (its joined cell's furthest atom, of O, moved 1.14 Å; less sure, for a rearranged bare slab)", "another pair of endings ties with the first, in this ranking or in the potential's alone, so its values could have come first"], "bonding": "shortest distance across 1.85 Å (Ga–O, the film's atom first); contacts within 1.17 times their covalent radii and 0.7 Å of both atoms' shortest: Ga–O 1.4 per nm² at 1.85 Å, Se–Ta 1.4 per nm² at 2.76 Å, Se–Sr 2.9 per nm² at 3.19–3.40 Å", "structure": {"cell_A": [[5.518, 0.0, 0.0], [0.0, 12.683, 0.0], [0.0, 0.0, 60.48]], "symbols": "O O Bi O Ta O O Sr O Ta O O O Bi Bi O O O Ta O Sr O O Ta O O Bi O O Bi O O Ta O O Sr O Ta O O O Bi Bi O O O Ta O Sr O O Ta O O Bi O O Bi O O Ta O O Sr O Ta O O O Bi Bi O O O Ta O Sr O O Ta O O Bi O O Bi O O Ta O O Sr O Ta O O O Bi Bi O O O Ta O Sr O O Ta O Bi O O Cu Se Cu Se Ga Se Ga Se Cu Se Cu Se Ga Se Ga Se Cu Se Cu Se Ga Se Ga Se Cu Se Cu Se Ga Se Ga Se Cu Se Cu Se Ga Se Ga Se Cu Se Cu Se Ga Se Ga Se Cu Se Cu Se Ga Se Ga Se Cu Se Cu Se Ga Se Ga Se Cu Se Cu Se Ga Se Ga Se Cu Se Cu Se Ga Se Ga Se", "substrate_atoms": 112, "positions_from_the_learned_potential_A": [[1.29, 2.88, 6.84], [1.29, 6.8, 7.68], [5.27, 12.46, 7.7], [3.26, 0.93, 7.74], [2.68, 2.72, 7.99], [3.15, 4.7, 7.92], [1.18, 10.9, 8.46], [0.08, 4.67, 8.11], [4.05, 10.92, 8.46], [2.62, 6.5, 8.87], [1.6, 2.76, 9.5], [4.35, 2.81, 9.38], [2.97, 8.2, 9.56], [5.34, 9.42, 9.52], [2.55, 11.75, 9.85], [0.13, 0.38, 9.69], [1.51, 5.7, 10.12], [4.31, 5.87, 10.1], [0.05, 2.05, 10.64], [1.32, 10.31, 11.07], [2.89, 3.95, 11.22], [4.07, 10.3, 11.13], [0.14, 3.88, 11.46], [0.05, 5.98, 11.54], [0.29, 7.83, 11.59], [1.54, 1.56, 11.94], [2.53, 8.77, 11.98], [4.3, 1.58, 12.02], [1.6, 5.7, 12.81], [5.3, 11.14, 12.9], [4.36, 5.65, 13.04], [2.91, 12.07, 13.29], [2.83, 1.27, 13.36], [2.89, 3.37, 13.59], [1.3, 9.64, 13.75], [0.03, 3.32, 13.8], [4.06, 9.62, 13.86], [2.83, 5.37, 14.28], [1.41, 1.36, 14.71], [4.17, 1.33, 14.87], [2.91, 7.1, 15.02], [5.3, 8.11, 15.05], [2.55, 10.61, 15.27], [0.15, 11.62, 15.31], [1.41, 4.71, 15.45], [4.17, 4.67, 15.62], [0.07, 0.67, 16.04], [1.3, 9.1, 16.47], [2.79, 2.71, 16.52], [4.06, 9.08, 16.57], [0.13, 2.67, 16.73], [0.07, 4.77, 16.96], [0.15, 6.65, 17.03], [1.6, 0.39, 17.29], [2.55, 7.58, 17.43], [4.36, 0.34, 17.52], [1.6, 4.49, 18.21], [5.3, 9.93, 18.3], [4.36, 4.44, 18.44], [2.91, 10.86, 18.69], [2.83, 0.06, 18.76], [2.89, 2.16, 18.99], [1.3, 8.43, 19.15], [0.03, 2.11, 19.2], [4.06, 8.41, 19.26], [2.83, 4.16, 19.68], [1.41, 0.16, 20.11], [4.17, 0.12, 20.27], [2.91, 5.89, 20.42], [5.3, 6.9, 20.45], [2.55, 9.4, 20.67], [0.15, 10.41, 20.71], [1.41, 3.5, 20.85], [4.17, 3.46, 21.02], [0.07, 12.14, 21.44], [1.3, 7.89, 21.87], [2.79, 1.51, 21.92], [4.06, 7.87, 21.97], [0.13, 1.46, 22.13], [0.07, 3.56, 22.36], [0.15, 5.44, 22.43], [1.6, 11.86, 22.69], [2.55, 6.37, 22.83], [4.36, 11.81, 22.92], [1.47, 3.2, 23.71], [5.34, 8.75, 23.68], [4.22, 3.24, 23.7], [2.96, 9.72, 24.1], [2.87, 11.56, 24.16], [2.87, 0.93, 24.32], [1.33, 7.29, 24.55], [0.11, 0.94, 24.56], [4.08, 7.22, 24.58], [2.81, 2.85, 25.08], [1.48, 11.64, 25.68], [4.07, 11.72, 25.85], [2.79, 4.58, 25.86], [5.45, 5.75, 25.79], [2.75, 8.11, 26.15], [5.4, 9.36, 26.04], [1.6, 2.11, 26.39], [4.36, 2.26, 26.14], [0.09, 11.04, 26.79], [1.37, 6.69, 27.16], [2.81, 0.4, 27.66], [4.04, 6.6, 27.13], [0.04, 0.33, 27.64], [5.41, 2.35, 27.74], [0.44, 4.18, 27.7], [2.57, 5.13, 27.92], [0.55, 10.5, 28.56], [3.88, 2.44, 28.73], [5.14, 5.87, 52.95], [0.71, 10.88, 53.64], [2.14, 9.57, 52.36], [1.19, 7.24, 52.07], [5.3, 11.58, 51.55], [3.87, 9.7, 50.8], [5.23, 7.76, 50.22], [1.09, 12.21, 49.58], [2.44, 10.32, 48.98], [1.12, 8.42, 48.36], [2.44, 6.51, 47.73], [3.85, 10.94, 47.13], [5.22, 9.03, 46.48], [3.82, 7.12, 45.86], [2.46, 11.56, 45.24], [1.09, 9.64, 44.6], [2.45, 7.74, 44.0], [3.88, 12.17, 43.37], [5.2, 10.26, 42.75], [3.85, 8.35, 42.14], [5.22, 6.44, 41.5], [1.06, 10.87, 40.88], [2.46, 8.97, 40.26], [1.09, 7.05, 39.61], [5.21, 11.49, 39.01], [3.88, 9.58, 38.39], [5.2, 7.67, 37.77], [1.09, 12.1, 37.16], [2.46, 10.19, 36.51], [1.06, 8.28, 35.9], [2.46, 6.38, 35.27], [3.84, 10.82, 34.61], [5.22, 8.94, 34.0], [3.87, 7.02, 33.42], [2.52, 11.45, 32.68], [1.08, 9.59, 32.14], [2.52, 7.75, 31.52], [3.8, 12.0, 30.72], [5.25, 10.08, 30.16], [3.87, 8.21, 29.65], [2.38, 12.21, 52.95], [3.47, 4.54, 53.64], [4.9, 3.23, 52.36], [3.95, 0.9, 52.07], [2.54, 5.23, 51.55], [1.11, 3.36, 50.8], [2.47, 1.42, 50.22], [3.85, 5.87, 49.58], [5.2, 3.98, 48.98], [3.88, 2.08, 48.36], [5.2, 0.17, 47.73], [1.09, 4.6, 47.13], [2.46, 2.69, 46.48], [1.06, 0.78, 45.86], [5.22, 5.22, 45.24], [3.85, 3.3, 44.6], [5.21, 1.4, 44.0], [1.12, 5.83, 43.37], [2.44, 3.92, 42.75], [1.09, 2.01, 42.14], [2.46, 0.1, 41.5], [3.82, 4.53, 40.88], [5.22, 2.63, 40.26], [3.85, 0.71, 39.61], [2.45, 5.15, 39.01], [1.12, 3.24, 38.39], [2.44, 1.33, 37.77], [3.85, 5.76, 37.16], [5.22, 3.85, 36.51], [3.82, 1.94, 35.9], [5.22, 0.04, 35.27], [1.11, 4.47, 34.65], [2.38, 2.53, 34.01], [1.08, 0.61, 33.4], [5.34, 5.21, 32.77], [4.01, 3.21, 32.37], [5.09, 1.14, 31.54], [1.05, 5.86, 30.83], [2.13, 3.79, 31.12], [1.31, 1.86, 30.06]], "relaxed_positions_A": [[1.29, 2.88, 6.84], [1.29, 6.8, 7.68], [5.27, 12.46, 7.7], [3.26, 0.93, 7.74], [2.68, 2.72, 7.99], [3.15, 4.7, 7.92], [1.18, 10.9, 8.46], [0.08, 4.67, 8.11], [4.05, 10.92, 8.46], [2.62, 6.5, 8.87], [1.6, 2.76, 9.5], [4.35, 2.81, 9.38], [2.97, 8.2, 9.56], [5.34, 9.42, 9.52], [2.55, 11.75, 9.85], [0.13, 0.38, 9.69], [1.51, 5.7, 10.12], [4.31, 5.87, 10.1], [0.05, 2.05, 10.64], [1.32, 10.31, 11.07], [2.89, 3.95, 11.22], [4.07, 10.3, 11.13], [0.14, 3.88, 11.46], [0.05, 5.98, 11.54], [0.29, 7.83, 11.59], [1.54, 1.56, 11.94], [2.53, 8.77, 11.98], [4.3, 1.58, 12.02], [1.6, 5.7, 12.81], [5.3, 11.14, 12.9], [4.36, 5.65, 13.04], [2.91, 12.07, 13.29], [2.83, 1.27, 13.36], [2.89, 3.37, 13.59], [1.3, 9.64, 13.75], [0.03, 3.32, 13.8], [4.06, 9.62, 13.86], [2.83, 5.37, 14.28], [1.41, 1.36, 14.71], [4.17, 1.33, 14.87], [2.91, 7.1, 15.02], [5.3, 8.11, 15.05], [2.55, 10.61, 15.27], [0.15, 11.62, 15.31], [1.41, 4.71, 15.45], [4.17, 4.67, 15.62], [0.07, 0.67, 16.04], [1.3, 9.1, 16.47], [2.79, 2.71, 16.52], [4.06, 9.08, 16.57], [0.13, 2.67, 16.73], [0.07, 4.77, 16.96], [0.15, 6.65, 17.03], [1.6, 0.39, 17.29], [2.55, 7.58, 17.43], [4.36, 0.34, 17.52], [1.6, 4.49, 18.21], [5.3, 9.93, 18.3], [4.36, 4.44, 18.44], [2.91, 10.86, 18.69], [2.83, 0.06, 18.76], [2.89, 2.16, 18.99], [1.3, 8.43, 19.15], [0.03, 2.11, 19.2], [4.06, 8.41, 19.26], [2.83, 4.16, 19.68], [1.41, 0.16, 20.11], [4.17, 0.12, 20.27], [2.91, 5.89, 20.42], [5.3, 6.9, 20.45], [2.55, 9.4, 20.67], [0.15, 10.41, 20.71], [1.41, 3.5, 20.85], [4.17, 3.46, 21.02], [0.07, 12.14, 21.44], [1.3, 7.89, 21.87], [2.79, 1.51, 21.92], [4.06, 7.87, 21.97], [0.13, 1.46, 22.13], [0.07, 3.56, 22.36], [0.15, 5.44, 22.43], [1.6, 11.86, 22.69], [2.55, 6.37, 22.83], [4.36, 11.81, 22.92], [1.47, 3.2, 23.71], [5.33, 8.74, 23.67], [4.22, 3.24, 23.69], [2.98, 9.72, 24.08], [2.86, 11.55, 24.15], [2.88, 0.92, 24.32], [1.33, 7.29, 24.56], [0.11, 0.94, 24.57], [4.09, 7.21, 24.56], [2.81, 2.86, 25.08], [1.46, 11.62, 25.65], [4.05, 11.7, 25.86], [2.77, 4.59, 25.85], [5.47, 5.76, 25.78], [2.77, 8.11, 26.14], [5.38, 9.34, 26.04], [1.62, 2.11, 26.39], [4.38, 2.29, 26.13], [0.08, 11.02, 26.78], [1.38, 6.69, 27.16], [2.81, 0.38, 27.67], [4.05, 6.6, 27.12], [0.05, 0.33, 27.61], [5.41, 2.35, 27.74], [0.47, 4.16, 27.72], [2.58, 5.13, 27.92], [0.51, 10.51, 28.56], [3.87, 2.44, 28.72], [5.13, 5.86, 52.95], [0.7, 10.88, 53.64], [2.13, 9.57, 52.36], [1.18, 7.24, 52.08], [5.29, 11.57, 51.55], [3.85, 9.7, 50.81], [5.21, 7.75, 50.22], [1.08, 12.21, 49.58], [2.43, 10.32, 48.98], [1.11, 8.42, 48.36], [2.43, 6.5, 47.74], [3.84, 10.94, 47.13], [5.2, 9.02, 46.49], [3.81, 7.12, 45.87], [2.44, 11.55, 45.24], [1.08, 9.64, 44.6], [2.44, 7.73, 44.0], [3.86, 12.17, 43.37], [5.19, 10.25, 42.75], [3.84, 8.35, 42.15], [5.2, 6.43, 41.5], [1.05, 10.87, 40.88], [2.44, 8.96, 40.26], [1.08, 7.04, 39.61], [5.2, 11.48, 39.01], [3.86, 9.58, 38.39], [5.19, 7.66, 37.77], [1.08, 12.1, 37.16], [2.44, 10.18, 36.52], [1.05, 8.28, 35.9], [2.44, 6.37, 35.28], [3.82, 10.82, 34.61], [5.21, 8.94, 34.01], [3.86, 7.03, 33.42], [2.48, 11.45, 32.7], [1.06, 9.58, 32.15], [2.51, 7.74, 31.51], [3.78, 11.99, 30.74], [5.23, 10.07, 30.18], [3.84, 8.22, 29.63], [2.37, 12.2, 52.95], [3.46, 4.54, 53.64], [4.89, 3.22, 52.36], [3.94, 0.9, 52.08], [2.53, 5.23, 51.55], [1.1, 3.36, 50.81], [2.46, 1.41, 50.22], [3.83, 5.86, 49.58], [5.19, 3.98, 48.98], [3.86, 2.07, 48.36], [5.19, 0.16, 47.74], [1.08, 4.6, 47.13], [2.44, 2.68, 46.49], [1.05, 0.78, 45.87], [5.2, 5.21, 45.24], [3.84, 3.29, 44.6], [5.2, 1.39, 44.0], [1.11, 5.82, 43.37], [2.43, 3.91, 42.75], [1.08, 2.01, 42.15], [2.44, 0.09, 41.5], [3.81, 4.53, 40.88], [5.2, 2.62, 40.26], [3.84, 0.7, 39.61], [2.44, 5.14, 39.01], [1.11, 3.23, 38.39], [2.43, 1.32, 37.77], [3.84, 5.76, 37.16], [5.2, 3.84, 36.52], [3.81, 1.93, 35.9], [5.2, 0.03, 35.28], [1.1, 4.46, 34.65], [2.41, 2.54, 34.01], [1.08, 0.62, 33.4], [5.31, 5.23, 32.78], [4.01, 3.21, 32.35], [5.07, 1.13, 31.55], [1.03, 5.84, 30.83], [2.12, 3.78, 31.12], [1.3, 1.84, 30.06]], "largest_force_eV_per_A": 0.051}, "notes_on_the_results": {"warnings": ["SrBi₂Ta₂O₉'s bare levels, and so the dipole, are those of its partly filled plane, and may be far from a real surface's. So may the line-up, where the crystals hardly bond.", "The joined cell has rearranged, moving an atom of O in SrBi₂Ta₂O₉ by 1.7 Å, and another search could end elsewhere."]}, "run_times": ["structure search with the learned potential PET-MAD and D3 (192 atoms): 1,882 s on 16 vCPUs (AMD EPYC).", "r²SCAN+rVV10 potentials and edges of a bulk crystal in our DFT code, 2 runs (8 to 28 atoms): 7 to 16 s each on 16 vCPUs (AMD EPYC).", "HSE06 band edges of a bulk crystal in our DFT code (28 atoms): 33 s on 60 vCPUs (AMD EPYC).", "HSE06 band edges of a bulk crystal in our DFT code (8 atoms): 14 s on 16 vCPUs (AMD EPYC).", "r²SCAN+rVV10 relaxation of a slab in our DFT code, 7 runs (80 to 192 atoms): 82 to 2,711 s each on 16 vCPUs (AMD EPYC, Intel Xeon).", "r²SCAN+rVV10 single point of a slab in our DFT code, 7 runs (80 to 192 atoms): 65 to 721 s each on 16 vCPUs (Intel Xeon)."]}